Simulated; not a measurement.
{"material": "Fd-3m LaMg₂(100) on Pmc2₁ AlGaN₂(010) [wurtzite (10-10)]", "family": "metals on semiconductors and insulators", "design": {"substrate": "AlGaN2", "film": "LaMg2", "fit": 1}, "method": "One abrupt interface between two stoichiometric slabs in vacuum, at 0 K, with the film strained to the substrate. Indices are on the axes of each space group's standard setting. Each crystal was relaxed beforehand in r²SCAN+rVV10 in VASP. The learned potential PET-MAD ranked its faces and endings, and with D3 chose the arrangement, and but for magnetic metals and some other magnets set the film's thinning and inner displacements and each slab's far face, which DFT holds as they are. r²SCAN+rVV10 in our DFT code (PAW, 480 eV, dipole correction) relaxed up to 6 Å on each side of the interface, and the same atoms of each slab alone, for up to three pairs of endings. The values are those of the pair with the highest work of separation less the cost of its two cuts, which is the potential's less what the bare slabs gain in DFT. Band edges are those of the unstrained bulk crystals in HSE06, plus any spin–orbit shift from r²SCAN in VASP, lined up by the atoms' potentials in each slab's middle, and followed to the interface along any field there.", "check_against_measurements": {"summary": "The barriers were compared with published measurements on 249 pairs, whatever face was measured and with a pair's two barriers related by its measured gap, and were 0.45 eV off for electrons and 0.53 for holes (root mean square), with the largest misses on wide gaps. Their differences between two substrates under one metal beat predicting none, though for electrons only narrowly without the gaps of over 5 eV, but those between two metals on one substrate didn't: they were 0.44 eV off against 0.38, though 70% of those measured at 0.2 eV or more had the right sign. The works were compared with those of 62 pairs, mostly from liquid drops on ceramics or glass and then raised by 28% (the median by which the solid metals' calculated surface energies exceed their liquids' measured surface tensions), and were 0.76 J/m² too high on average, most of all on nitrides, SiC and diamond, and their differences were worse than predicting none (1.04 against 0.54 J/m²). The dipole is unchecked. Where two metals' barriers were calculated to differ by 0.65 eV or more, the measured difference was typically a third of that, so a ranking of metals is the calculation's, and may not hold in real contacts. The 25 electron barriers that were calculated at 0.6 eV or less, with 1.5 eV or more for holes, were 0.5 eV too low on average. About a fifth of the library was added after this comparison: most of its magnets, ordered alloys and semimetals, every crystal of over 24 atoms, and those with Pr, Nd or a noble gas. Eleven electron barriers with those metals, seven of them Cr's, were then 0.77 eV off, or 0.43 without Cr on BN, which was 2.2 eV too low. Three more were stopped unfinished.", "properties": {"electron barrier": {"bar": "missed, with an error in a change of substrate of 0.63 eV, against a bar of 0.40 and 1.31 for predicting no change", "least_change_taken_as_resolved": "0.65 eV"}, "hole barrier": {"bar": "missed, with an error in a change of substrate of 0.80 eV, against a bar of 0.40 and 1.71 for predicting no change", "least_change_taken_as_resolved": "0.8 eV"}}, "failed": {"a barrier's change between two metals on one substrate": "an error of 0.44 eV, against a bar of 0.40 and 0.38 for predicting no change", "work of separation": "an error in a change of 1.04 J/m², against a bar of 0.45 and 0.54 for predicting no change"}}, "known_limit": "Against measurements of liquid metals on crystals with a gap, this method's works of separation did worse than predicting no change. They are those of ideal, clean faces, and can be many times the measured ones, above all on diamond, SiC and nitrides.", "warnings": ["Under this face, AlGaN₂'s ordered cell has planes with unlike shares of Ga and Al, where a random alloy's are alike. So its bare levels and the values belong to this ordering and ending, and needn't be the alloy's.", "AlGaN₂ is a small ordered cell, which stands for a crystal whose mixed atoms are usually disordered. Its gap and band edges may differ from a random one's by a few tenths of an eV.", "Nothing tests how far the two crystals would react in time, or whether this interface could be grown. Other faces, endings or oxygen contents can give very different values."], "caution": "Some of these results are doubtful; see the notes after them.", "substrate": {"formula": "AlGaN2", "space_group": "Pmc2_1", "lattice_lengths_A": [3.141, 5.435, 5.088], "face": "(010)", "cells_in_the_ending": 1, "outer_planes_before_relaxing": "GaN, AlN at 0.9 Å, AlN at 2.7 Å", "on_the_relaxed_bare_face": "each element's outermost atom lies at a depth of 0.0 Å for N, 0.2 Å for Ga and 0.8 Å for Al", "hse06_gap_eV": 4.39, "r2scan_rvv10_gap_without_spin_orbit_coupling_eV": 3.55, "spin_orbit_coupling_included": true, "bare_ionisation_energy_eV": 6.84, "bare_electron_affinity_eV": 2.45}, "film": {"formula": "LaMg2", "space_group": "Fd-3m", "lattice_lengths_A": [8.759, 8.759, 8.759], "face": "(100)", "cells_in_the_ending": 1, "outer_planes_before_relaxing": "La, Mg₂ at 1.1 Å, La at 2.2 Å", "on_the_relaxed_bare_face": "each element's outermost atom lies at a depth of 0.0 Å for La and 0.8 Å for Mg", "note": "The lattice lengths are the unstrained crystal's, and the bare levels the strained film's.", "bare_work_function_eV": 2.87}, "fit": "3 cells of LaMg₂(100) on 7 of AlGaN₂(010), with [011] along [10-1], in 111.9 Å² and 278 atoms; the film is strained by +1.0% and −3.7% in the plane and +0.9% along its normal", "values": {"electron_barrier_eV": 2.23, "hole_barrier_eV": 2.16, "work_of_separation_J_per_m2": 2.22, "shortest_distance_across_A": 2.07, "interface_dipole_eV": -1.81}, "standard_errors": {"electron_barrier_eV": 0.18, "hole_barrier_eV": 0.18, "interface_dipole_eV": 0.34, "shortest_distance_across_A": 0.02}, "definitions": {"electron_barrier_eV": "The substrate's conduction edge less the Fermi level.", "hole_barrier_eV": "The Fermi level less the substrate's valence edge.", "work_of_separation_J_per_m2": "The energy to part the interface into two relaxed slabs, with the film still strained.", "shortest_distance_across_A": "The shortest distance between an atom of the substrate and one of the film.", "interface_dipole_eV": "How far joining raises the film's levels against the substrate's, from where a common vacuum level puts them.", "standard_errors": "Rough allowances for tied endings, a field in a slab, charge in r²SCAN's bands or a semimetal's gap on the k-mesh. They aren't statistical, and leave out the method's own error."}, "search": ["the learned potential PET-MAD, with D3's dispersion, relaxed 32 placings of 3 pairs of endings, and has a work of separation of 2.23 J/m² for this one", "AlGaN₂ ends, before relaxing and in one cell of its face, in GaN, AlN at 0.9 Å, AlN at 2.7 Å", "LaMg₂ ends, before relaxing and in one cell of its face, in La, Mg₂ at 1.1 Å, La at 2.2 Å", "AlGaN₂'s indices are on its ordered cell's axes, and its (010) is the (10-10) face of its parent wurtzite"], "other_endings": ["in the same DFT with LaMg₂ ending in Mg, La at 1.1 Å, Mg₂ at 2.2 Å (the cut goes through a plane of Mg₂, and leaves it partly filled, with Mg), which ranks 0.06 J/m² behind: electron barrier 1.87 eV, hole barrier 2.51 eV, dipole −1.12 eV and work of separation 2.22 J/m², with a bare work function of 3.21 eV for LaMg₂ and Mg–N nearest across (its joined cell's furthest atom, of Mg, moved 3.00 Å; less sure, for a rearranged joined cell)", "in the same DFT with LaMg₂ ending in Mg₂, La at 1.1 Å, Mg₂ at 2.2 Å, which ranks 0.36 J/m² behind: electron barrier 1.97 eV, hole barrier 2.42 eV, dipole −0.89 eV and work of separation 1.85 J/m², with a bare work function of 3.53 eV for LaMg₂ and Mg–N nearest across (its joined cell's furthest atom, of La, moved 1.32 Å; less sure, for a rearranged joined cell)", "another pair of endings ties with the first, in this ranking or in the potential's alone, so its values could have come first"], "bonding": "shortest distance across 2.07 Å (Mg–N, the film's atom first); contacts within 1.17 times their covalent radii and 0.7 Å of both atoms' shortest: Mg–N 1.8 per nm² at 2.07–2.11 Å, La–N 6.3 per nm² at 2.28–2.93 Å, La–Al 2.7 per nm² at 2.79–2.95 Å, Mg–Ga 5.4 per nm² at 2.83–3.05 Å, La–Ga 3.6 per nm² at 2.94–3.62 Å", "structure": {"cell_A": [[3.141, 5.088, 0.0], [-15.707, 10.175, 0.0], [0.0, 0.0, 48.0]], "symbols": "Ga N Al N N Al N Ga Ga N Al N N Al N Ga Ga N Al N N Al N Ga Ga N Al N N Al N Ga Ga N Al N N Al N Ga Ga N Al N N Al N Ga Ga N Al N N Al N Ga Ga N Al N N Al N Ga Ga N Al N N Al N Ga Ga N Al N N Al N Ga Ga N Al N N Al N Ga Ga N Al N N Al N Ga Ga N Al N N Al N Ga Ga N Al N N Al N Ga Ga N Al N N Al N Ga Ga N Al N N Al N Ga Ga N Al N N Al N Ga Ga N Al N N Al N Ga Ga N Al N N Al N Ga Ga N Al N N Al N Ga Ga N Al N N Al N Ga Ga N Al N N Al N Ga Ga N Al N N Al N Ga Ga N Al N N Al N Ga Ga N Al N N Al N Ga Ga N Al N N Al N Ga Ga N Al N N Al N Ga Ga N Al N N Al N Ga Mg Mg La Mg Mg La Mg Mg La Mg Mg La Mg Mg La Mg Mg La Mg Mg La Mg Mg La Mg Mg La Mg Mg La Mg Mg La Mg Mg La Mg Mg La Mg Mg La Mg Mg La Mg Mg La Mg Mg La Mg Mg La", "substrate_atoms": 224, "positions_from_the_learned_potential_A": [[-12.57, 10.35, 7.57], [-12.57, 12.14, 7.36], [-10.99, 12.71, 8.12], [-14.14, 9.51, 8.23], [-11.0, 12.07, 9.96], [-11.0, 10.19, 10.05], [-12.57, 14.67, 10.87], [-12.57, 12.71, 10.89], [-12.57, 10.18, 12.73], [-12.57, 12.14, 12.76], [-11.0, 12.72, 13.63], [-14.14, 9.52, 13.67], [-11.0, 12.06, 15.4], [-11.0, 10.18, 15.43], [-12.57, 14.68, 16.3], [-12.57, 12.72, 16.33], [-12.57, 10.18, 18.16], [-12.57, 12.14, 18.19], [-11.0, 12.72, 19.07], [-14.14, 9.52, 19.1], [-11.0, 12.06, 20.83], [-11.0, 10.18, 20.87], [-12.57, 14.68, 21.74], [-12.57, 12.72, 21.77], [-12.56, 10.19, 23.55], [-12.58, 12.15, 23.64], [-10.99, 12.73, 24.47], [-14.13, 9.53, 24.45], [-11.0, 12.1, 26.26], [-11.02, 10.21, 26.18], [-12.51, 14.76, 27.12], [-12.53, 12.79, 27.27], [-9.42, 10.35, 7.57], [-9.42, 12.14, 7.36], [-10.99, 7.62, 8.12], [-10.99, 9.51, 8.23], [-7.85, 12.07, 9.96], [-7.85, 10.19, 10.05], [-12.57, 9.59, 10.87], [-9.42, 12.71, 10.89], [-9.42, 10.18, 12.73], [-9.42, 12.14, 12.76], [-11.0, 7.63, 13.63], [-11.0, 9.52, 13.67], [-7.85, 12.06, 15.4], [-7.85, 10.18, 15.43], [-12.57, 9.6, 16.3], [-9.42, 12.72, 16.33], [-9.42, 10.18, 18.16], [-9.42, 12.14, 18.19], [-11.0, 7.63, 19.07], [-11.0, 9.52, 19.1], [-7.85, 12.06, 20.83], [-7.85, 10.18, 20.87], [-12.57, 9.6, 21.74], [-9.42, 12.72, 21.77], [-9.41, 10.17, 23.58], [-9.42, 12.13, 23.63], [-10.99, 7.62, 24.5], [-11.0, 9.52, 24.47], [-7.86, 12.05, 26.28], [-7.88, 10.15, 26.28], [-12.56, 9.64, 27.17], [-9.43, 12.7, 27.25], [-6.28, 5.26, 7.57], [-6.28, 7.05, 7.36], [-4.71, 7.62, 8.12], [-4.71, 9.51, 8.23], [-4.71, 6.98, 9.96], [-4.71, 5.1, 10.05], [-6.28, 9.59, 10.87], [-6.28, 7.62, 10.89], [-6.28, 5.09, 12.73], [-6.28, 7.05, 12.76], [-4.71, 7.63, 13.63], [-4.71, 9.52, 13.67], [-4.71, 6.98, 15.4], [-4.71, 5.09, 15.43], [-6.28, 9.6, 16.3], [-6.28, 7.63, 16.33], [-6.28, 5.09, 18.16], [-6.28, 7.05, 18.19], [-4.71, 7.63, 19.07], [-4.71, 9.52, 19.1], [-4.71, 6.98, 20.83], [-4.71, 5.09, 20.87], [-6.28, 9.6, 21.74], [-6.28, 7.63, 21.77], [-6.31, 5.09, 23.58], [-6.28, 7.05, 23.64], [-4.71, 7.65, 24.51], [-4.72, 9.54, 24.56], [-4.71, 6.98, 26.3], [-4.71, 5.09, 26.11], [-6.32, 9.62, 27.2], [-6.29, 7.66, 27.34], [-6.28, 10.35, 7.57], [-9.42, 7.05, 7.36], [-7.85, 7.62, 8.12], [-7.85, 9.51, 8.23], [-7.85, 6.98, 9.96], [-7.85, 5.1, 10.05], [-9.42, 9.59, 10.87], [-9.42, 7.62, 10.89], [-6.28, 10.18, 12.73], [-9.42, 7.05, 12.76], [-7.85, 7.63, 13.63], [-7.85, 9.52, 13.67], [-7.85, 6.98, 15.4], [-7.85, 5.09, 15.43], [-9.42, 9.6, 16.3], [-9.42, 7.63, 16.33], [-6.28, 10.18, 18.16], [-9.42, 7.05, 18.19], [-7.85, 7.63, 19.07], [-7.85, 9.52, 19.1], [-7.85, 6.98, 20.83], [-7.85, 5.09, 20.87], [-9.42, 9.6, 21.74], [-9.42, 7.63, 21.77], [-6.28, 10.17, 23.6], [-9.42, 7.05, 23.64], [-7.85, 7.63, 24.51], [-7.86, 9.52, 24.52], [-7.82, 6.98, 26.3], [-4.72, 10.18, 26.35], [-9.49, 9.56, 27.12], [-9.38, 7.54, 27.26], [-3.14, 5.26, 7.57], [-3.14, 7.05, 7.36], [-1.57, 7.62, 8.12], [-4.71, 4.42, 8.23], [-1.57, 6.98, 9.96], [-1.57, 5.1, 10.05], [-6.28, 4.5, 10.87], [-3.14, 7.62, 10.89], [-3.14, 5.09, 12.73], [-3.14, 7.05, 12.76], [-1.57, 7.63, 13.63], [-4.71, 4.43, 13.67], [-1.57, 6.98, 15.4], [-1.57, 5.09, 15.43], [-6.28, 4.51, 16.3], [-3.14, 7.63, 16.33], [-3.14, 5.09, 18.16], [-3.14, 7.05, 18.19], [-1.57, 7.63, 19.07], [-4.71, 4.43, 19.1], [-1.57, 6.98, 20.83], [-1.57, 5.09, 20.87], [-6.28, 4.51, 21.74], [-3.14, 7.63, 21.77], [-3.12, 5.1, 23.57], [-3.15, 7.05, 23.64], [-1.57, 7.62, 24.5], [-4.71, 4.42, 24.43], [-1.56, 7.0, 26.29], [-1.57, 5.12, 26.36], [-6.23, 4.53, 27.12], [-3.13, 7.65, 27.25], [-0.0, 0.17, 7.57], [0.0, 1.96, 7.36], [-14.14, 12.71, 8.12], [1.57, 4.42, 8.23], [-14.14, 12.07, 9.96], [-14.14, 10.19, 10.05], [-0.0, 4.5, 10.87], [-0.0, 2.53, 10.89], [-0.0, 0.0, 12.73], [0.0, 1.96, 12.76], [1.57, 2.54, 13.63], [1.57, 4.43, 13.67], [-14.14, 12.06, 15.4], [-14.14, 10.18, 15.43], [-0.0, 4.51, 16.3], [-0.0, 2.55, 16.33], [-0.0, 0.0, 18.16], [0.0, 1.96, 18.19], [1.57, 2.54, 19.07], [1.57, 4.43, 19.1], [-14.14, 12.06, 20.83], [-14.14, 10.18, 20.87], [-0.0, 4.51, 21.74], [-0.0, 2.55, 21.77], [-0.02, 0.02, 23.57], [0.0, 1.98, 23.65], [1.57, 2.57, 24.53], [1.57, 4.46, 24.55], [-14.14, 12.08, 26.36], [-14.09, 10.17, 26.15], [0.03, 4.57, 27.21], [-0.06, 2.64, 27.28], [-0.0, 5.26, 7.57], [0.0, 7.05, 7.36], [-1.57, 2.53, 8.12], [-1.57, 4.42, 8.23], [-1.57, 1.89, 9.96], [1.57, 5.1, 10.05], [-3.14, 4.5, 10.87], [-3.14, 2.53, 10.89], [0.0, 5.09, 12.73], [-0.0, 7.05, 12.76], [-1.57, 2.54, 13.63], [-1.57, 4.43, 13.67], [-1.57, 1.89, 15.4], [1.57, 5.09, 15.43], [-3.14, 4.51, 16.3], [-3.14, 2.55, 16.33], [0.0, 5.09, 18.16], [-0.0, 7.05, 18.19], [-1.57, 2.54, 19.07], [-1.57, 4.43, 19.1], [-1.57, 1.89, 20.83], [1.57, 5.09, 20.87], [-3.14, 4.51, 21.74], [-3.14, 2.55, 21.77], [-0.0, 5.09, 23.6], [0.01, 7.05, 23.63], [-1.58, 2.58, 24.51], [-1.57, 4.47, 24.56], [-1.59, 1.95, 26.3], [1.59, 5.14, 26.3], [-3.2, 4.55, 27.17], [-3.16, 2.57, 27.32], [-10.72, 7.23, 40.64], [-9.14, 9.76, 40.64], [-7.31, 6.79, 39.65], [-7.04, 10.18, 38.56], [-4.46, 8.5, 38.56], [-9.94, 8.5, 37.52], [-6.53, 8.07, 36.38], [-8.1, 5.53, 36.38], [-8.36, 11.04, 35.34], [-6.01, 5.95, 34.2], [-8.62, 7.65, 34.19], [-5.72, 9.36, 32.92], [-10.64, 7.26, 32.08], [-9.08, 9.86, 32.04], [-7.5, 7.02, 30.7], [-6.86, 10.36, 29.11], [-4.51, 8.44, 29.76], [-10.76, 9.5, 29.04], [-5.48, 3.84, 40.64], [-3.91, 6.36, 40.64], [-2.08, 3.4, 39.65], [-1.8, 6.79, 38.56], [0.78, 5.11, 38.56], [-4.7, 5.11, 37.52], [-1.3, 4.68, 36.38], [-2.86, 2.14, 36.38], [-3.13, 7.65, 35.34], [-0.77, 2.56, 34.2], [-3.39, 4.26, 34.19], [-0.54, 5.9, 32.93], [-5.47, 3.8, 32.04], [-3.92, 6.39, 32.06], [-1.96, 3.12, 30.58], [-1.79, 6.81, 29.76], [0.66, 4.92, 29.17], [-4.75, 5.12, 28.91], [-0.25, 0.45, 40.64], [1.33, 2.97, 40.64], [-12.55, 10.19, 39.65], [-12.27, 13.58, 38.56], [-9.7, 11.89, 38.56], [0.53, 1.72, 37.52], [-11.77, 11.46, 36.38], [-13.33, 8.92, 36.38], [2.11, 4.26, 35.34], [-11.24, 9.34, 34.2], [-13.86, 11.04, 34.19], [-10.94, 12.78, 33.08], [-0.37, 0.27, 31.98], [1.17, 2.87, 31.96], [-12.66, 10.04, 31.46], [-12.33, 12.95, 30.09], [-9.55, 12.2, 30.08], [-14.4, 10.67, 28.95]], "relaxed_positions_A": [[-12.57, 10.35, 7.57], [-12.57, 12.14, 7.36], [-10.99, 12.71, 8.12], [-14.14, 9.51, 8.23], [-11.0, 12.07, 9.96], [-11.0, 10.19, 10.05], [-12.57, 14.67, 10.87], [-12.57, 12.71, 10.89], [-12.57, 10.18, 12.73], [-12.57, 12.14, 12.76], [-11.0, 12.72, 13.63], [-14.14, 9.52, 13.67], [-11.0, 12.06, 15.4], [-11.0, 10.18, 15.43], [-12.57, 14.68, 16.3], [-12.57, 12.72, 16.33], [-12.57, 10.18, 18.16], [-12.57, 12.14, 18.19], [-11.0, 12.72, 19.07], [-14.14, 9.52, 19.1], [-11.0, 12.06, 20.83], [-11.0, 10.18, 20.87], [-12.57, 14.68, 21.74], [-12.57, 12.72, 21.77], [-12.56, 10.2, 23.55], [-12.58, 12.15, 23.64], [-10.99, 12.72, 24.48], [-14.13, 9.52, 24.44], [-11.01, 12.09, 26.26], [-11.03, 10.2, 26.19], [-12.5, 14.75, 27.11], [-12.54, 12.79, 27.31], [-9.42, 10.35, 7.57], [-9.42, 12.14, 7.36], [-10.99, 7.62, 8.12], [-10.99, 9.51, 8.23], [-7.85, 12.07, 9.96], [-7.85, 10.19, 10.05], [-12.57, 9.59, 10.87], [-9.42, 12.71, 10.89], [-9.42, 10.18, 12.73], [-9.42, 12.14, 12.76], [-11.0, 7.63, 13.63], [-11.0, 9.52, 13.67], [-7.85, 12.06, 15.4], [-7.85, 10.18, 15.43], [-12.57, 9.6, 16.3], [-9.42, 12.72, 16.33], [-9.42, 10.18, 18.16], [-9.42, 12.14, 18.19], [-11.0, 7.63, 19.07], [-11.0, 9.52, 19.1], [-7.85, 12.06, 20.83], [-7.85, 10.18, 20.87], [-12.57, 9.6, 21.74], [-9.42, 12.72, 21.77], [-9.41, 10.17, 23.59], [-9.42, 12.13, 23.62], [-11.0, 7.62, 24.51], [-11.01, 9.52, 24.47], [-7.87, 12.03, 26.27], [-7.88, 10.13, 26.3], [-12.56, 9.62, 27.18], [-9.45, 12.66, 27.28], [-6.28, 5.26, 7.57], [-6.28, 7.05, 7.36], [-4.71, 7.62, 8.12], [-4.71, 9.51, 8.23], [-4.71, 6.98, 9.96], [-4.71, 5.1, 10.05], [-6.28, 9.59, 10.87], [-6.28, 7.62, 10.89], [-6.28, 5.09, 12.73], [-6.28, 7.05, 12.76], [-4.71, 7.63, 13.63], [-4.71, 9.52, 13.67], [-4.71, 6.98, 15.4], [-4.71, 5.09, 15.43], [-6.28, 9.6, 16.3], [-6.28, 7.63, 16.33], [-6.28, 5.09, 18.16], [-6.28, 7.05, 18.19], [-4.71, 7.63, 19.07], [-4.71, 9.52, 19.1], [-4.71, 6.98, 20.83], [-4.71, 5.09, 20.87], [-6.28, 9.6, 21.74], [-6.28, 7.63, 21.77], [-6.31, 5.09, 23.58], [-6.27, 7.05, 23.63], [-4.72, 7.65, 24.53], [-4.72, 9.53, 24.56], [-4.71, 6.96, 26.32], [-4.71, 5.07, 26.12], [-6.32, 9.62, 27.23], [-6.29, 7.65, 27.39], [-6.28, 10.35, 7.57], [-9.42, 7.05, 7.36], [-7.85, 7.62, 8.12], [-7.85, 9.51, 8.23], [-7.85, 6.98, 9.96], [-7.85, 5.1, 10.05], [-9.42, 9.59, 10.87], [-9.42, 7.62, 10.89], [-6.28, 10.18, 12.73], [-9.42, 7.05, 12.76], [-7.85, 7.63, 13.63], [-7.85, 9.52, 13.67], [-7.85, 6.98, 15.4], [-7.85, 5.09, 15.43], [-9.42, 9.6, 16.3], [-9.42, 7.63, 16.33], [-6.28, 10.18, 18.16], [-9.42, 7.05, 18.19], [-7.85, 7.63, 19.07], [-7.85, 9.52, 19.1], [-7.85, 6.98, 20.83], [-7.85, 5.09, 20.87], [-9.42, 9.6, 21.74], [-9.42, 7.63, 21.77], [-6.28, 10.17, 23.61], [-9.42, 7.05, 23.63], [-7.84, 7.62, 24.51], [-7.85, 9.51, 24.52], [-7.8, 6.97, 26.28], [-4.71, 10.17, 26.37], [-9.49, 9.54, 27.11], [-9.37, 7.52, 27.23], [-3.14, 5.26, 7.57], [-3.14, 7.05, 7.36], [-1.57, 7.62, 8.12], [-4.71, 4.42, 8.23], [-1.57, 6.98, 9.96], [-1.57, 5.1, 10.05], [-6.28, 4.5, 10.87], [-3.14, 7.62, 10.89], [-3.14, 5.09, 12.73], [-3.14, 7.05, 12.76], [-1.57, 7.63, 13.63], [-4.71, 4.43, 13.67], [-1.57, 6.98, 15.4], [-1.57, 5.09, 15.43], [-6.28, 4.51, 16.3], [-3.14, 7.63, 16.33], [-3.14, 5.09, 18.16], [-3.14, 7.05, 18.19], [-1.57, 7.63, 19.07], [-4.71, 4.43, 19.1], [-1.57, 6.98, 20.83], [-1.57, 5.09, 20.87], [-6.28, 4.51, 21.74], [-3.14, 7.63, 21.77], [-3.12, 5.1, 23.58], [-3.15, 7.05, 23.63], [-1.57, 7.61, 24.5], [-4.71, 4.41, 24.43], [-1.56, 6.99, 26.29], [-1.57, 5.1, 26.37], [-6.23, 4.51, 27.14], [-3.12, 7.64, 27.27], [-0.0, 0.17, 7.57], [0.0, 1.96, 7.36], [-14.14, 12.71, 8.12], [1.57, 4.42, 8.23], [-14.14, 12.07, 9.96], [-14.14, 10.19, 10.05], [-0.0, 4.5, 10.87], [-0.0, 2.53, 10.89], [0.0, 0.0, 12.73], [0.0, 1.96, 12.76], [1.57, 2.54, 13.63], [1.57, 4.43, 13.67], [-14.14, 12.06, 15.4], [-14.14, 10.18, 15.43], [0.0, 4.51, 16.3], [0.0, 2.55, 16.33], [0.0, 0.0, 18.16], [0.0, 1.96, 18.19], [1.57, 2.54, 19.07], [1.57, 4.43, 19.1], [-14.14, 12.06, 20.83], [-14.14, 10.18, 20.87], [0.0, 4.51, 21.74], [0.0, 2.55, 21.77], [-0.02, 0.02, 23.58], [-0.0, 1.98, 23.65], [1.57, 2.56, 24.55], [1.58, 4.45, 24.54], [-14.13, 12.06, 26.36], [-14.08, 10.15, 26.15], [0.04, 4.55, 27.2], [-0.07, 2.62, 27.31], [-0.0, 5.26, 7.57], [0.0, 7.05, 7.36], [-1.57, 2.53, 8.12], [-1.57, 4.42, 8.23], [-1.57, 1.89, 9.96], [1.57, 5.1, 10.05], [-3.14, 4.5, 10.87], [-3.14, 2.53, 10.89], [0.0, 5.09, 12.73], [0.0, 7.05, 12.76], [-1.57, 2.54, 13.63], [-1.57, 4.43, 13.67], [-1.57, 1.89, 15.4], [1.57, 5.09, 15.43], [-3.14, 4.51, 16.3], [-3.14, 2.55, 16.33], [0.0, 5.09, 18.16], [0.0, 7.05, 18.19], [-1.57, 2.54, 19.07], [-1.57, 4.43, 19.1], [-1.57, 1.89, 20.83], [1.57, 5.09, 20.87], [-3.14, 4.51, 21.74], [-3.14, 2.55, 21.77], [-0.0, 5.09, 23.61], [0.01, 7.05, 23.62], [-1.58, 2.58, 24.52], [-1.57, 4.46, 24.56], [-1.6, 1.94, 26.3], [1.59, 5.13, 26.31], [-3.2, 4.53, 27.17], [-3.17, 2.55, 27.35], [-10.72, 7.15, 40.8], [-9.14, 9.68, 40.8], [-7.32, 6.71, 39.81], [-7.04, 10.1, 38.72], [-4.46, 8.42, 38.72], [-9.94, 8.42, 37.68], [-6.53, 7.99, 36.54], [-8.1, 5.45, 36.54], [-8.36, 10.96, 35.5], [-6.01, 5.87, 34.36], [-8.63, 7.57, 34.35], [-5.68, 9.24, 32.96], [-10.61, 7.19, 32.13], [-9.08, 9.79, 32.15], [-7.38, 6.97, 30.78], [-6.81, 10.5, 29.09], [-4.51, 8.45, 29.71], [-10.74, 9.4, 29.02], [-5.48, 3.76, 40.8], [-3.91, 6.29, 40.8], [-2.08, 3.32, 39.81], [-1.8, 6.71, 38.72], [0.77, 5.03, 38.72], [-4.7, 5.03, 37.68], [-1.3, 4.6, 36.54], [-2.86, 2.06, 36.54], [-3.13, 7.57, 35.5], [-0.77, 2.48, 34.36], [-3.39, 4.18, 34.35], [-0.57, 5.88, 33.03], [-5.43, 3.77, 32.09], [-3.9, 6.32, 32.12], [-1.97, 3.12, 30.59], [-1.74, 6.81, 29.74], [0.66, 4.89, 29.14], [-4.73, 5.17, 28.91], [-0.25, 0.37, 40.8], [1.33, 2.89, 40.8], [-12.55, 10.11, 39.81], [-12.27, 13.5, 38.72], [-9.7, 11.81, 38.72], [0.53, 1.64, 37.68], [-11.77, 11.38, 36.54], [-13.33, 8.84, 36.54], [2.11, 4.18, 35.5], [-11.24, 9.26, 34.36], [-13.86, 10.96, 34.35], [-10.99, 12.67, 33.17], [-0.36, 0.25, 32.08], [1.17, 2.84, 32.09], [-12.59, 10.05, 31.61], [-12.38, 12.97, 30.13], [-9.64, 12.17, 30.12], [-14.39, 10.64, 28.91]], "largest_force_eV_per_A": 0.036}, "notes_on_the_results": {"warnings": ["The joined cell has rearranged, moving an atom of La in LaMg₂ by 1.4 Å, and another search could end elsewhere."]}, "run_times": ["structure search with the learned potential PET-MAD and D3 (278 atoms): 651 s on 16 vCPUs (Intel Xeon).", "r²SCAN+rVV10 potentials and edges of a bulk crystal in our DFT code (8 atoms): 5 s on 16 vCPUs (AMD EPYC).", "HSE06 band edges of a bulk crystal in our DFT code (8 atoms): 7 s on 16 vCPUs (AMD EPYC).", "r²SCAN+rVV10 relaxation of a slab in our DFT code, 7 runs (54 to 278 atoms): 106 to 2,734 s each on 16 vCPUs (AMD EPYC).", "r²SCAN+rVV10 single point of a slab in our DFT code, 3 runs (278 atoms): 313 to 365 s each on 60 vCPUs (Intel Xeon).", "r²SCAN+rVV10 single point of a slab in our DFT code, 4 runs (54 to 224 atoms): 55 to 340 s each on 16 vCPUs (AMD EPYC)."]}